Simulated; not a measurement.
{"formula": "RbRa4F10", "space_group": "I4/mmm", "property": "magnetic ground state among collinear orders", "method": {"name": "r²SCAN", "program": "dft", "known_error": "On oxides and halides that come out as metals without a U in our tests, it told rightly whether a magnet has a net moment or is an antiferromagnet in 25 of 44, and gave moments to 32 of 38 that have no magnetic order."}, "notes": ["The moments are spins alone, and a site's is that within a sphere whose radius is about 0.4 of its atom's shortest bond.", "A label such as Ra2 counts that element's sites, in the structure's order.", "The values with spin–orbit coupling rest on a further run, with no atom moved and the spins started along c. All the others leave it out.", "Nearly all the compounds of Ra from which the hull is built are copies of like elements' compounds, so a missing competing phase is likelier than usual.", "r²SCAN can give a metal moments that are too large, or that the real one lacks, and can choose the wrong order."], "caution": "Some of these results are doubtful; see the notes after them.", "structure": {"cell": {"a": 4.528, "c": 32.074}, "sites": [["Rb", "2a", 0, 0, 0], ["Ra", "4e", 0, 0, 0.2002], ["Ra", "4e", 0, 0, 0.4006], ["F", "4d", 0, 0.5, 0.25], ["F", "8g", 0, 0.5, 0.0553], ["F", "8g", 0, 0.5, 0.1508]], "relaxed_in": "r²SCAN", "starting_structure": "a guess, made by putting other elements into another crystal's structure, with its cell estimated from like compounds, by learned potentials and a fit to DFT's volumes"}, "values": {"magnetic_order": "ferromagnetic", "kind_of_order_is_decided_in_this_method": false, "net_moment_μB_per_formula_unit": 1.0, "magnetisation_T": 0.035, "site_moments_μB": {"Ra2": 0.03, "F2": 0.19, "F3": 0.05}, "spin_polarisation_at_fermi_level_percent": -100, "whole_band_gap_of_the_insulating_spin_eV": 6.92, "with_spin_orbit": {"sizes_of_spin_moments_μB": {"F": {"from": 0.0, "to": 0.17}}, "net_spin_moment_μB_per_formula_unit": 0.95}, "without_it_on_the_same_k_points": {"sizes_of_spin_moments_μB": {"F": {"from": 0.0, "to": 0.19}}, "net_spin_moment_μB_per_formula_unit": 1.0}, "list_of_orders": [{"order": "parallel spins", "energy_meV_per_magnetic_atom": 0}, {"order": "spins opposed in none of the F2–F2 pairs at 3.20 Å, none at 3.55 Å and all at 12.49 Å", "energy_meV_per_magnetic_atom": 0.0}, {"order": "spins opposed in none of the F2–F2 pairs at 3.20 Å, all at 3.55 Å and all at 12.49 Å", "energy_meV_per_magnetic_atom": 0.9}, {"order": "spins opposed in none of the F2–F2 pairs at 3.20 Å, all at 3.55 Å and none at 12.49 Å", "energy_meV_per_magnetic_atom": 1.0}, {"order": "spins opposed in all of the F2–F2 pairs at 3.20 Å, none at 3.55 Å and none at 12.49 Å", "energy_meV_per_magnetic_atom": 6.4}]}, "ground_state": {"method": "r²SCAN", "program": "dft", "energy_above_hull_meV_per_atom": 58}, "notes_on_the_results": {"notes": ["By their coarse meshes of k-points, the list's energies can be several meV off.", "The polarisation is averaged over about 0.1 eV, and is negative since it favours the minority spin.", "The magnetic order is undecided, since the lowest states are too close to rank with confidence. One of them has opposed spins and no net moment, and the values are for another.", "This is the lowest state found from 14 collinear starts. The list's distances and energies, per magnetic atom, are from rougher runs with fewer k-points, on the structure relaxed from parallel spins. With the full k-points, and relaxed only where that promised a gain, the best other state lies within 0.1 meV per magnetic atom of it. The list leaves out further states, from +6.4 up. The atoms that count as magnetic here are 2/5 of the F.", "The ground state's Fermi level lies less than 0.1 eV below a gap of about 6.6 eV, with 1 hole between them for every 15 atoms. It is a half-metal, with its gap in the majority spin. The crystal's carriers and moments are those of holes in its anions' p bands. A functional without exact exchange spreads such holes too far, and so can a hybrid on the same symmetric structure. A real crystal would probably trap them, on single anions or in bonds between two, and not be a magnetic metal.", "Spin–orbit coupling takes the ground state's density of states at the Fermi level from 0.96 to 0.65 per eV per atom. So large a change may come from a sharp peak, and is then unreliable."]}}